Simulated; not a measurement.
{"material": "amorphous Sr₄₇Si₂₆Al₂₀Y₇ oxide", "family": "silicate, aluminate and oxynitride glasses", "design": {"Al": 20, "Mg": 0, "Sr": 47, "La": 0, "Y": 7, "Sc": 0, "Ta": 0, "Ti": 0, "nitrogen": 0}, "nominal_atomic_percent": {"Sr": 19.62, "Si": 10.86, "Al": 8.35, "Y": 2.92, "O": 58.25}, "method": "One small cell of this glass, which a learned potential quenched from the melt. r²SCAN in the DFT code relaxed the atoms without spin, in a cell whose volume the potential had set, and HSE06 was run on the result. A gap lies between a cell's highest filled and lowest empty levels at Γ, so tail and defect states count. The formation energy is from the elements' crystals and O₂ and N₂ molecules, with no correction. The quench is many orders of magnitude faster than any real melt's, and the glass has no hydrogen or pores, so a deposited film may be denser or lighter. This composition may crystallise or unmix when it is really melted.", "check_against_measurements": "None of these values has been checked against measurements.", "atoms_in_the_cell": {"Al": 6, "O": 46, "Si": 9, "Sr": 16, "Y": 2}, "shows_crystalline_order": false, "formation_energy_ev_per_atom": -3.209, "r2scan_gap_ev": 4.048, "hse06_gap_ev": 5.052, "relaxation": {"converged": true, "steps": 8, "energy_change_ev": -0.093, "largest_force_left_ev_per_angstrom": 0.037}, "structure_from_the_learned_potential": {"cubic_cell_side_angstrom": 10.655, "positions_angstrom": {"Al": [[5.144, 6.744, 1.77], [10.249, 3.254, 1.242], [1.409, 3.373, 10.202], [6.005, 4.412, 0.86], [4.838, 8.998, 9.83], [8.077, 2.932, 2.469]], "O": [[8.83, 9.129, 0.088], [1.901, 5.306, 5.582], [5.992, 7.753, 3.145], [5.747, 5.547, 4.754], [5.156, 2.425, 7.866], [8.121, 2.916, 4.202], [6.463, 2.923, 1.732], [4.576, 8.035, 0.637], [8.936, 4.334, 1.708], [6.681, 5.964, 1.289], [1.601, 4.771, 9.118], [6.196, 3.885, 9.858], [6.974, 4.317, 7.335], [4.686, 7.926, 5.48], [0.158, 4.143, 3.92], [8.777, 9.727, 8.106], [7.005, 0.205, 6.289], [9.752, 5.725, 9.028], [1.02, 7.315, 8.32], [7.918, 7.506, 5.838], [2.627, 2.214, 9.727], [4.516, 4.987, 8.099], [0.478, 3.113, 6.292], [9.805, 10.124, 3.865], [4.079, 10.607, 9.664], [3.684, 2.648, 4.95], [1.428, 10.532, 10.146], [1.335, 8.696, 3.177], [1.688, 1.222, 3.997], [7.898, 1.491, 8.504], [3.817, 6.733, 3.161], [9.531, 1.867, 2.119], [0.296, 8.491, 5.71], [6.469, 9.664, 9.566], [0.858, 6.553, 0.255], [7.816, 7.491, 8.892], [1.325, 3.73, 1.295], [9.887, 5.392, 6.116], [10.393, 2.857, 10.17], [4.364, 5.05, 1.16], [4.165, 0.123, 4.593], [9.569, 0.957, 6.517], [4.305, 8.126, 8.423], [3.243, 0.834, 1.293], [2.561, 0.776, 6.566], [9.75, 7.482, 3.393]], "Si": [[0.479, 4.538, 5.474], [5.058, 6.919, 4.262], [2.792, 0.694, 10.397], [7.964, 9.011, 9.403], [8.236, 0.485, 7.311], [5.724, 3.896, 8.284], [0.613, 6.12, 9.367], [2.968, 1.158, 5.012], [10.628, 8.706, 4.092]], "Sr": [[2.481, 7.409, 6.376], [6.166, 1.429, 10.124], [3.467, 6.253, 9.844], [3.297, 2.944, 2.513], [7.487, 9.293, 4.403], [2.819, 3.331, 7.198], [4.749, 10.316, 7.019], [8.29, 5.64, 4.206], [8.831, 6.611, 0.546], [6.094, 2.83, 5.457], [0.705, 10.427, 7.781], [3.548, 9.449, 2.726], [6.091, 6.725, 7.195], [1.312, 6.123, 2.663], [10.522, 10.286, 1.373], [9.247, 3.522, 8.024]], "Y": [[9.503, 7.273, 7.186], [10.225, 1.806, 4.524]]}}, "structure_relaxed_by_dft": {"cubic_cell_side_angstrom": 10.655, "positions_angstrom": {"Al": [[5.144, 6.726, 1.724], [10.253, 3.25, 1.212], [1.427, 3.37, 10.208], [6.03, 4.406, 0.828], [4.835, 9.006, 9.804], [8.102, 2.961, 2.468]], "O": [[8.808, 9.149, 0.093], [1.885, 5.348, 5.617], [5.976, 7.744, 3.133], [5.762, 5.504, 4.694], [5.176, 2.402, 7.855], [8.138, 2.898, 4.198], [6.493, 2.928, 1.729], [4.575, 8.034, 0.604], [8.967, 4.347, 1.7], [6.695, 5.95, 1.302], [1.589, 4.77, 9.134], [6.288, 3.85, 9.837], [6.965, 4.312, 7.305], [4.633, 7.842, 5.44], [0.165, 4.181, 3.931], [8.783, 9.703, 8.099], [7.038, 0.15, 6.285], [9.732, 5.714, 9.046], [1.033, 7.283, 8.324], [7.879, 7.477, 5.831], [2.653, 2.223, 9.733], [4.542, 4.952, 8.136], [0.491, 3.131, 6.283], [9.839, 10.136, 3.851], [4.073, 10.617, 9.647], [3.663, 2.632, 4.992], [1.452, 10.557, 10.225], [1.428, 8.625, 3.416], [1.7, 1.228, 3.966], [7.895, 1.477, 8.507], [3.826, 6.65, 3.101], [9.532, 1.872, 2.102], [0.167, 8.53, 5.793], [6.468, 9.684, 9.56], [0.822, 6.557, 0.262], [7.781, 7.494, 8.902], [1.326, 3.722, 1.297], [9.878, 5.401, 6.111], [10.419, 2.83, 10.149], [4.383, 5.041, 1.057], [4.139, 0.105, 4.607], [9.583, 0.964, 6.537], [4.317, 8.156, 8.384], [3.335, 0.875, 1.302], [2.506, 0.744, 6.554], [9.755, 7.522, 3.405]], "Si": [[0.483, 4.56, 5.482], [5.045, 6.872, 4.219], [2.826, 0.719, 10.427], [7.951, 9.014, 9.396], [8.245, 0.473, 7.311], [5.751, 3.866, 8.287], [0.593, 6.113, 9.376], [2.949, 1.146, 5.013], [10.627, 8.714, 4.154]], "Sr": [[2.402, 7.51, 6.298], [6.167, 1.425, 10.134], [3.448, 6.282, 9.792], [3.267, 2.982, 2.547], [7.505, 9.255, 4.411], [2.82, 3.345, 7.221], [4.768, 10.402, 7.038], [8.31, 5.66, 4.192], [8.82, 6.624, 0.539], [6.071, 2.959, 5.406], [0.681, 10.411, 7.834], [3.56, 9.434, 2.746], [6.044, 6.714, 7.166], [1.296, 6.115, 2.674], [10.477, 10.32, 1.377], [9.243, 3.507, 8.015]], "Y": [[9.458, 7.257, 7.201], [10.243, 1.812, 4.535]]}}, "run_times": ["a learned potential's quench at 7 K/ps in LAMMPS, 4 melts to a run, 4 runs (400 to 402 atoms): 2,255 to 2,712 s each on 4 vCPUs (Intel Xeon).", "a learned potential's quench of 6 small cells in LAMMPS (79 atoms): 144 s on 4 vCPUs (Intel Xeon).", "r²SCAN relaxation, 6 runs (79 to 84 atoms): 38 to 77 s each on 16 vCPUs (AMD EPYC, Intel Xeon).", "r²SCAN single point, 6 runs (79 to 84 atoms): 9 to 16 s each on 16 vCPUs (AMD EPYC, Intel Xeon).", "HSE06 single point, 6 runs (79 to 84 atoms): 16 to 37 s each on 16 vCPUs (AMD EPYC, Intel Xeon)."]}